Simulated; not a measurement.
{"material": "amorphous Sb₂₅Ge₁₀Se₅₁.₄S₁₃.₇", "family": "chalcogenide glasses", "design": {"Ge": 10, "As": 0, "Sb": 25, "Si": 0, "Ga": 0, "chalcogens": {"Se": 79, "S": 21}}, "nominal_atomic_percent": {"Sb": 25, "Ge": 10, "Se": 51.35, "S": 13.65}, "method": "One small cell of this glass. Two learned potentials were used, both NEPs fitted to r²SCAN-D3. The second is the first, fitted further with 1,739 structures of Sb with S, Se or Te. The second quenched this cell from the melt, at the density of its own larger glasses. The first's quench, which is also among the runs, only gave the glass's own record its density. r²SCAN-D3 in the DFT code relaxed the atoms without spin, with the volume held, and HSE06 was run on the result. A gap lies between a cell's highest filled and lowest empty levels at Γ. The gap without tail states leaves about four orbitals per hundred atoms out of each band. The formation energy is from the elements' crystals, with no correction. The quench is many orders of magnitude faster than any real melt's, and the glass has no hydrogen or pores, so a deposited film may be denser or lighter. This composition may crystallise or unmix when it is really melted. The potentials' structures are approximate, which can leave the gaps a little too narrow, and the second's haven't been compared with measurements.", "check_against_measurements": "None of these values has been checked against measurements.", "atoms_in_the_cell": {"Ge": 8, "S": 11, "Sb": 20, "Se": 41}, "shows_crystalline_order": false, "formation_energy_ev_per_atom": -0.188, "r2scan_gap_ev": null, "r2scan_gap_without_tail_states_ev": 1.809, "hse06_gap_ev": null, "hse06_gap_without_tail_states_ev": 2.304, "relaxation": {"converged": true, "largest_force_left_ev_per_angstrom": 0.04}, "structure_from_the_learned_potential": {"cubic_cell_side_angstrom": 13.488, "positions_angstrom": {"Ge": [[2.518, 5.467, 12.179], [8.181, 3.443, 8.289], [0.612, 3.358, 9.942], [7.818, 4.054, 11.267], [1.947, 8.187, 9.871], [1.912, 8.256, 5.331], [6.362, 2.536, 5.558], [3.876, 9.638, 8.025]], "S": [[9.942, 8.292, 5.464], [5.511, 4.533, 5.985], [13.024, 4.084, 8.129], [11.513, 11.423, 8.441], [6.856, 7.427, 7.504], [6.864, 2.346, 12.32], [3.9, 7.577, 8.922], [8.108, 5.85, 12.547], [7.915, 3.043, 3.954], [7.275, 1.589, 7.415], [6.239, 8.671, 0.189]], "Sb": [[8.012, 1.376, 0.826], [9.584, 8.782, 13.361], [7.496, 6.073, 5.577], [12.243, 0.165, 1.412], [0.253, 2.072, 6.9], [10.848, 2.79, 3.167], [8.597, 9.008, 8.094], [5.383, 11.903, 12.65], [8.945, 10.095, 4.065], [3.699, 0.394, 6.834], [11.85, 8.653, 10.224], [11.094, 12.297, 6.151], [3.902, 1.783, 12.72], [1.262, 5.351, 3.875], [6.77, 7.26, 2.148], [5.938, 6.913, 11.926], [1.786, 12.414, 11.525], [12.057, 8.155, 4.045], [13.248, 9.772, 0.437], [11.038, 0.086, 9.581]], "Se": [[2.779, 4.358, 10.098], [5.724, 11.022, 8.669], [6.686, 3.359, 2.157], [2.108, 12.807, 3.478], [10.887, 10.606, 1.24], [10.307, 0.209, 3.218], [10.184, 2.848, 0.625], [13.365, 9.217, 6.036], [2.176, 7.843, 12.226], [3.05, 10.818, 13.141], [9.385, 4.618, 6.636], [9.734, 3.233, 10.114], [12.812, 11.499, 12.04], [9.848, 7.194, 9.47], [0.046, 6.964, 9.238], [1.568, 12.734, 5.764], [10.724, 1.179, 7.193], [9.385, 7.281, 1.993], [6.988, 9.685, 10.111], [8.716, 12.556, 12.276], [6.542, 9.233, 3.838], [8.483, 13.136, 10.043], [0.838, 4.392, 13.459], [4.985, 0.858, 4.617], [0.123, 11.755, 2.681], [1.7, 7.778, 2.978], [1.462, 0.906, 13.18], [11.87, 7.575, 12.674], [2.786, 2.792, 6.741], [0.72, 1.022, 9.303], [12.727, 3.886, 11.808], [6.399, 4.554, 9.435], [4.96, 0.177, 1.03], [13.34, 2.129, 2.75], [1.837, 10.426, 8.995], [8.527, 11.768, 6.046], [12.279, 5.655, 4.624], [3.805, 9.656, 5.662], [4.54, 5.243, 13.423], [4.496, 0.095, 10.788], [2.244, 6.074, 6.152]]}}, "structure_relaxed_by_dft": {"cubic_cell_side_angstrom": 13.488, "positions_angstrom": {"Ge": [[2.376, 5.331, 11.981], [8.11, 3.495, 8.349], [0.398, 3.32, 9.681], [7.779, 3.908, 11.405], [1.801, 8.117, 9.829], [2.215, 8.651, 5.243], [6.409, 2.521, 5.587], [3.798, 9.768, 8.235]], "S": [[10.233, 8.659, 5.196], [5.485, 4.485, 6.107], [12.617, 3.975, 7.999], [11.038, 11.019, 8.273], [6.723, 7.311, 7.455], [7.084, 2.112, 12.458], [3.725, 7.603, 8.796], [7.92, 5.763, 12.629], [7.936, 3.145, 4.043], [7.255, 1.605, 7.436], [6.052, 8.468, 0.239]], "Sb": [[8.403, 1.322, 0.918], [9.58, 8.9, 13.403], [7.412, 5.947, 5.546], [12.453, 0.437, 1.568], [0.002, 2.007, 6.663], [11.0, 2.963, 3.331], [8.502, 8.935, 7.94], [5.581, 11.688, 12.54], [8.658, 9.933, 3.693], [3.527, 0.935, 6.865], [11.786, 8.787, 10.217], [10.757, 11.98, 5.957], [4.267, 1.424, 0.162], [1.73, 5.792, 3.583], [6.736, 6.982, 2.071], [5.797, 6.834, 11.87], [1.948, 12.512, 11.631], [12.339, 8.431, 3.863], [13.235, 9.964, 0.428], [10.775, 13.189, 9.487]], "Se": [[2.537, 4.352, 9.822], [5.579, 11.125, 9.106], [6.786, 3.086, 2.159], [2.131, 12.542, 3.657], [10.854, 10.684, 1.382], [10.4, 0.412, 3.33], [10.371, 3.122, 0.788], [0.077, 9.397, 5.945], [2.247, 7.724, 12.132], [3.12, 10.691, 12.993], [9.35, 4.689, 6.761], [9.691, 3.313, 10.12], [12.906, 11.642, 12.053], [9.713, 7.367, 9.68], [13.341, 6.999, 9.154], [1.59, 12.826, 5.967], [10.615, 0.83, 7.1], [9.339, 7.278, 1.95], [7.078, 9.571, 10.025], [8.913, 12.347, 12.23], [6.313, 8.814, 3.855], [8.283, 13.103, 10.083], [0.75, 4.252, 13.312], [4.971, 0.907, 4.673], [0.028, 11.863, 2.912], [2.18, 8.304, 2.883], [1.739, 0.716, 0.122], [11.874, 7.758, 12.753], [2.391, 3.181, 6.418], [0.715, 1.015, 9.018], [12.639, 3.772, 11.659], [6.264, 4.307, 9.622], [5.591, 12.968, 1.335], [0.036, 2.313, 2.983], [1.652, 10.392, 9.126], [8.184, 11.686, 5.605], [12.67, 5.859, 4.15], [3.989, 10.102, 5.924], [4.418, 4.954, 13.137], [4.653, 0.319, 11.292], [2.609, 6.425, 5.931]]}}, "notes_on_the_results": {"why_null": "Values of r2scan_gap_ev and hse06_gap_ev that aren't known to be sound are left out."}, "run_times": ["the first learned potential's quench at 0.5 K/ps in LAMMPS, 4 melts to a run, 4 runs (399 to 401 atoms): 5,250 to 5,300 s each on 4 vCPUs (AMD EPYC).", "the second learned potential's quench at 0.5 K/ps in LAMMPS, 16 melts to a run: 8,022 s on 16 vCPUs (AMD EPYC).", "the second learned potential's quench of small cells in LAMMPS, 6 cells to a run: 122 s on 8 vCPUs (AMD EPYC).", "r²SCAN-D3 relaxation of the atoms in the DFT code, 6 cells to a run: 381 s on 16 vCPUs (Intel Xeon).", "HSE06 single point, 6 cells to a run: 488 s on 16 vCPUs (Intel Xeon).", "r²SCAN-D3 single point, 6 cells to a run: 83 s on 16 vCPUs (Intel Xeon)."]}